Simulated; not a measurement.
{"series": "Diffusion of F as an interstitial along interfaces of TiSi2 (C54)", "what_changes": "the liner or cap", "about": "These values are gathered from the members' own records, and the series may have further members that aren't given here. A pair of members is compared in the methods that have both. The methods disagree on it if two put it in opposite orders, each by more than any stated margin, and it's otherwise too close to tell if one is within that margin. Signs are counted likewise. A percentage is null where the mean size is within the margin. Agreement between methods doesn't show that they're right.", "quantities": [{"quantity": "migration barrier in the easiest direction, in eV", "methods_and_checks": ["r²SCAN forms and saddles in the DFT code, from a learned potential's search, with the other methods as single points on those structures, scaled to their own lattices. They're at 0 K, with one defect in a small periodic cell. Each migration barrier counts from the lowest state in its own cell, so an interface that binds the mover can have a higher one than the crystal and still carry more. A migration barrier leaves out the cost of forming the defect. Antisites weren't sought beside a guest, while one of the host's own defects stands for any small group that was found with that atom less or more. Guests weren't tried inside the liner or cap. This sort missed its lab check, of activation energies along wires' interfaces. Differences between liners or caps were off by 0.39 eV, or 128% of their measured size. Real liners and caps are often amorphous, and ours are crystals."], "members": [{"member": "coherent interface of C54 TiSi2(001) with O-terminated α-quartz SiO2(0001)", "r²SCAN": 1.7, "PBEsol": 1.62, "RPBE": 1.68}, {"member": "coincidence interface of C54 TiSi2(001) with Si-terminated 3C-SiC(111)", "note": "For F as an interstitial, at the interface: its lowest form also has Si of the clean cell over 0.7 Å from any site, as when the guest pushes an atom aside or takes its place, or the other material flexes. The clean interface already has Ti on a site of the crystal's Si (0.8 Å from the plane) and Si on a site of the crystal's Ti (1.4 Å from the plane). Sites here are named by their atoms in the clean cell. So a guest or vacancy in such an atom's place is really on the other sublattice, and its binding includes that antisite's removal, while the other element in its place restores the crystal's order.", "r²SCAN": 1.66, "PBEsol": 1.24, "RPBE": 1.48}, {"member": "coincidence interface of C54 TiSi2(001) with Ta-terminated WC-type TaN(0001)", "note": "For F as an interstitial, at the interface: its lowest form also has Si and Ti of the clean cell over 0.7 Å from any site, as when the guest pushes an atom aside or takes its place, or the other material flexes. Its routes don't pass that form, so its barriers assume equilibrium between the forms, and leaving it may take more. For F as an interstitial, at the interface: in r²SCAN, the cell without the defect is magnetic, which may be an artefact. For F as an interstitial, at the interface: the final single point at its highest point along [110] is magnetic, which lowers it by 0.05 eV in r²SCAN, and it wasn't relaxed in that state.", "r²SCAN": 2.43, "PBEsol": 1.96, "RPBE": 2.17}, {"member": "coincidence interface of C54 TiSi2(001) with Ti-terminated TiN(111)", "note": "For F as an interstitial, at the interface: in this narrow cell it can travel through its periodic image, by a closed row of displaced atoms or by leaving a part of itself behind, which is no lone defect's route. Such forms, and the hops whose proposed paths do so, were set aside. For F as an interstitial, at the interface: its lowest form also has Si of the clean cell over 0.7 Å from any site, as when the guest pushes an atom aside or takes its place, or the other material flexes. The relaxed hops of its routes don't pass that form, so its barriers assume equilibrium between the forms, and leaving it may take more. For F as an interstitial, at the interface: in r²SCAN and RPBE, the cell without the defect is magnetic, which may be an artefact. For F as an interstitial, at the interface: the final single point at its lowest form is magnetic, which lowers it by 0.22 eV in r²SCAN, and it wasn't relaxed in that state. For F as an interstitial, at the interface: the final single point at its highest point along [110] is magnetic, which lowers it by 0.16 eV in r²SCAN, and it wasn't relaxed in that state.", "r²SCAN": 2.07, "PBEsol": 1.92, "RPBE": 1.82}], "agreement": {"margin": 0.05, "all methods": {"on_each_member's_sign": {"agree": 4, "disagree": 0}, "on_each_pair's_order": {"agree": 4, "disagree": 0, "too_close_to_tell": 2}}, "PBEsol against r²SCAN": {"on_each_member's_sign": {"agree": 4, "disagree": 0}, "on_each_pair's_order": {"agree": 4, "disagree": 0, "too_close_to_tell": 2}, "mean_difference": -0.28, "mean_absolute_difference_as_percent_of_the_mean_size": 14.2, "mean_absolute_difference_in_changes_between_members_as_percent_of_their_mean_size": 53.7}, "RPBE against r²SCAN": {"on_each_member's_sign": {"agree": 4, "disagree": 0}, "on_each_pair's_order": {"agree": 5, "disagree": 0, "too_close_to_tell": 1}, "mean_difference": -0.177, "mean_absolute_difference_as_percent_of_the_mean_size": 9.0, "mean_absolute_difference_in_changes_between_members_as_percent_of_their_mean_size": 29.5}}}, {"quantity": "segregation energy of the lowest state, in eV (negative where it's bound)", "methods_and_checks": ["r²SCAN forms and saddles in the DFT code, from a learned potential's search, with the other methods as single points on those structures, scaled to their own lattices. They're at 0 K, with one defect in a small periodic cell. Each migration barrier counts from the lowest state in its own cell, so an interface that binds the mover can have a higher one than the crystal and still carry more. A migration barrier leaves out the cost of forming the defect. Antisites weren't sought beside a guest, while one of the host's own defects stands for any small group that was found with that atom less or more. Guests weren't tried inside the liner or cap. This sort missed its lab check, of activation energies along wires' interfaces. Differences between liners or caps were off by 0.39 eV, or 128% of their measured size. Real liners and caps are often amorphous, and ours are crystals."], "members": [{"member": "coherent interface of C54 TiSi2(001) with O-terminated α-quartz SiO2(0001)", "note": "For F as an interstitial, in the perfect crystal: its lowest form also has Si of the clean cell over 0.7 Å from any site, as when the guest pushes an atom aside or takes its place.", "r²SCAN": -3.74, "PBEsol": -3.73, "RPBE": -3.68}, {"member": "coincidence interface of C54 TiSi2(001) with Si-terminated 3C-SiC(111)", "note": "For F as an interstitial, at the interface: its lowest form also has Si of the clean cell over 0.7 Å from any site, as when the guest pushes an atom aside or takes its place, or the other material flexes. For F as an interstitial, in the perfect crystal: its lowest form also has Si of the clean cell over 0.7 Å from any site, as when the guest pushes an atom aside or takes its place. The clean interface already has Ti on a site of the crystal's Si (0.8 Å from the plane) and Si on a site of the crystal's Ti (1.4 Å from the plane). Sites here are named by their atoms in the clean cell. So a guest or vacancy in such an atom's place is really on the other sublattice, and its binding includes that antisite's removal, while the other element in its place restores the crystal's order.", "r²SCAN": -2.2, "PBEsol": -1.82, "RPBE": -2.09}, {"member": "coincidence interface of C54 TiSi2(001) with Ta-terminated WC-type TaN(0001)", "note": "For F as an interstitial, at the interface: its lowest form also has Si and Ti of the clean cell over 0.7 Å from any site, as when the guest pushes an atom aside or takes its place, or the other material flexes. Its routes don't pass that form, so its barriers assume equilibrium between the forms, and leaving it may take more. For F as an interstitial, at the interface: in r²SCAN, the cell without the defect is magnetic, which may be an artefact. For F as an interstitial, at the interface: the final single point at its highest point along [110] is magnetic, which lowers it by 0.05 eV in r²SCAN, and it wasn't relaxed in that state. For F as an interstitial, in the perfect crystal: its lowest form also has Si of the clean cell over 0.7 Å from any site, as when the guest pushes an atom aside or takes its place.", "r²SCAN": -2.83, "PBEsol": -2.32, "RPBE": -2.61}, {"member": "coincidence interface of C54 TiSi2(001) with Ti-terminated TiN(111)", "note": "For F as an interstitial, at the interface: in this narrow cell it can travel through its periodic image, by a closed row of displaced atoms or by leaving a part of itself behind, which is no lone defect's route. Such forms, and the hops whose proposed paths do so, were set aside. For F as an interstitial, at the interface: its lowest form also has Si of the clean cell over 0.7 Å from any site, as when the guest pushes an atom aside or takes its place, or the other material flexes. The relaxed hops of its routes don't pass that form, so its barriers assume equilibrium between the forms, and leaving it may take more. For F as an interstitial, at the interface: in r²SCAN and RPBE, the cell without the defect is magnetic, which may be an artefact. For F as an interstitial, at the interface: the final single point at its lowest form is magnetic, which lowers it by 0.22 eV in r²SCAN, and it wasn't relaxed in that state. For F as an interstitial, at the interface: the final single point at its highest point along [110] is magnetic, which lowers it by 0.16 eV in r²SCAN, and it wasn't relaxed in that state. For F as an interstitial, in the perfect crystal: its lowest form also has Si of the clean cell over 0.7 Å from any site, as when the guest pushes an atom aside or takes its place.", "r²SCAN": -2.93, "PBEsol": -2.68, "RPBE": -2.73}], "agreement": {"margin": 0.05, "all methods": {"on_each_member's_sign": {"agree": 4, "disagree": 0}, "on_each_pair's_order": {"agree": 6, "disagree": 0}}, "PBEsol against r²SCAN": {"on_each_member's_sign": {"agree": 4, "disagree": 0}, "on_each_pair's_order": {"agree": 6, "disagree": 0}, "mean_difference": 0.288, "mean_absolute_difference_as_percent_of_the_mean_size": 9.8, "mean_absolute_difference_in_changes_between_members_as_percent_of_their_mean_size": 34.5}, "RPBE against r²SCAN": {"on_each_member's_sign": {"agree": 4, "disagree": 0}, "on_each_pair's_order": {"agree": 6, "disagree": 0}, "mean_difference": 0.148, "mean_absolute_difference_as_percent_of_the_mean_size": 5.0, "mean_absolute_difference_in_changes_between_members_as_percent_of_their_mean_size": 12.1}}}, {"quantity": "migration barrier in the easiest direction less the perfect crystal's, in eV", "methods_and_checks": ["r²SCAN forms and saddles in the DFT code, from a learned potential's search, with the other methods as single points on those structures, scaled to their own lattices. They're at 0 K, with one defect in a small periodic cell. Each migration barrier counts from the lowest state in its own cell, so an interface that binds the mover can have a higher one than the crystal and still carry more. A migration barrier leaves out the cost of forming the defect. Antisites weren't sought beside a guest, while one of the host's own defects stands for any small group that was found with that atom less or more. Guests weren't tried inside the liner or cap. This sort missed its lab check, of activation energies along wires' interfaces. Differences between liners or caps were off by 0.39 eV, or 128% of their measured size. Real liners and caps are often amorphous, and ours are crystals."], "members": [{"member": "coherent interface of C54 TiSi2(001) with O-terminated α-quartz SiO2(0001)", "note": "For F as an interstitial, in the perfect crystal: its lowest form also has Si of the clean cell over 0.7 Å from any site, as when the guest pushes an atom aside or takes its place.", "r²SCAN": 1.35, "PBEsol": 1.33, "RPBE": 1.41}, {"member": "coincidence interface of C54 TiSi2(001) with Si-terminated 3C-SiC(111)", "note": "For F as an interstitial, at the interface: its lowest form also has Si of the clean cell over 0.7 Å from any site, as when the guest pushes an atom aside or takes its place, or the other material flexes. For F as an interstitial, in the perfect crystal: its lowest form also has Si of the clean cell over 0.7 Å from any site, as when the guest pushes an atom aside or takes its place. The clean interface already has Ti on a site of the crystal's Si (0.8 Å from the plane) and Si on a site of the crystal's Ti (1.4 Å from the plane). Sites here are named by their atoms in the clean cell. So a guest or vacancy in such an atom's place is really on the other sublattice, and its binding includes that antisite's removal, while the other element in its place restores the crystal's order.", "r²SCAN": 1.31, "PBEsol": 0.95, "RPBE": 1.22}, {"member": "coincidence interface of C54 TiSi2(001) with Ta-terminated WC-type TaN(0001)", "note": "For F as an interstitial, at the interface: its lowest form also has Si and Ti of the clean cell over 0.7 Å from any site, as when the guest pushes an atom aside or takes its place, or the other material flexes. Its routes don't pass that form, so its barriers assume equilibrium between the forms, and leaving it may take more. For F as an interstitial, at the interface: in r²SCAN, the cell without the defect is magnetic, which may be an artefact. For F as an interstitial, at the interface: the final single point at its highest point along [110] is magnetic, which lowers it by 0.05 eV in r²SCAN, and it wasn't relaxed in that state. For F as an interstitial, in the perfect crystal: its lowest form also has Si of the clean cell over 0.7 Å from any site, as when the guest pushes an atom aside or takes its place.", "r²SCAN": 2.09, "PBEsol": 1.67, "RPBE": 1.9}, {"member": "coincidence interface of C54 TiSi2(001) with Ti-terminated TiN(111)", "note": "For F as an interstitial, at the interface: in this narrow cell it can travel through its periodic image, by a closed row of displaced atoms or by leaving a part of itself behind, which is no lone defect's route. Such forms, and the hops whose proposed paths do so, were set aside. For F as an interstitial, at the interface: its lowest form also has Si of the clean cell over 0.7 Å from any site, as when the guest pushes an atom aside or takes its place, or the other material flexes. The relaxed hops of its routes don't pass that form, so its barriers assume equilibrium between the forms, and leaving it may take more. For F as an interstitial, at the interface: in r²SCAN and RPBE, the cell without the defect is magnetic, which may be an artefact. For F as an interstitial, at the interface: the final single point at its lowest form is magnetic, which lowers it by 0.22 eV in r²SCAN, and it wasn't relaxed in that state. For F as an interstitial, at the interface: the final single point at its highest point along [110] is magnetic, which lowers it by 0.16 eV in r²SCAN, and it wasn't relaxed in that state. For F as an interstitial, in the perfect crystal: its lowest form also has Si of the clean cell over 0.7 Å from any site, as when the guest pushes an atom aside or takes its place.", "r²SCAN": 1.73, "PBEsol": 1.63, "RPBE": 1.55}], "agreement": {"margin": 0.05, "all methods": {"on_each_member's_sign": {"agree": 4, "disagree": 0}, "on_each_pair's_order": {"agree": 4, "disagree": 0, "too_close_to_tell": 2}}, "PBEsol against r²SCAN": {"on_each_member's_sign": {"agree": 4, "disagree": 0}, "on_each_pair's_order": {"agree": 4, "disagree": 0, "too_close_to_tell": 2}, "mean_difference": -0.225, "mean_absolute_difference_as_percent_of_the_mean_size": 13.9, "mean_absolute_difference_in_changes_between_members_as_percent_of_their_mean_size": 53.7}, "RPBE against r²SCAN": {"on_each_member's_sign": {"agree": 4, "disagree": 0}, "on_each_pair's_order": {"agree": 5, "disagree": 0, "too_close_to_tell": 1}, "mean_difference": -0.1, "mean_absolute_difference_as_percent_of_the_mean_size": 8.0, "mean_absolute_difference_in_changes_between_members_as_percent_of_their_mean_size": 30.9}}}, {"quantity": "activation energy of that mover's dilute flux in the easiest direction less the perfect crystal's, in eV (with the segregation energy counted)", "methods_and_checks": ["r²SCAN forms and saddles in the DFT code, from a learned potential's search, with the other methods as single points on those structures, scaled to their own lattices. They're at 0 K, with one defect in a small periodic cell. Each migration barrier counts from the lowest state in its own cell, so an interface that binds the mover can have a higher one than the crystal and still carry more. A migration barrier leaves out the cost of forming the defect. Antisites weren't sought beside a guest, while one of the host's own defects stands for any small group that was found with that atom less or more. Guests weren't tried inside the liner or cap. This sort missed its lab check, of activation energies along wires' interfaces. Differences between liners or caps were off by 0.39 eV, or 128% of their measured size. Real liners and caps are often amorphous, and ours are crystals."], "members": [{"member": "coherent interface of C54 TiSi2(001) with O-terminated α-quartz SiO2(0001)", "note": "For F as an interstitial, in the perfect crystal: its lowest form also has Si of the clean cell over 0.7 Å from any site, as when the guest pushes an atom aside or takes its place.", "r²SCAN": -2.39, "PBEsol": -2.4, "RPBE": -2.27}, {"member": "coincidence interface of C54 TiSi2(001) with Si-terminated 3C-SiC(111)", "note": "For F as an interstitial, at the interface: its lowest form also has Si of the clean cell over 0.7 Å from any site, as when the guest pushes an atom aside or takes its place, or the other material flexes. For F as an interstitial, in the perfect crystal: its lowest form also has Si of the clean cell over 0.7 Å from any site, as when the guest pushes an atom aside or takes its place. The clean interface already has Ti on a site of the crystal's Si (0.8 Å from the plane) and Si on a site of the crystal's Ti (1.4 Å from the plane). Sites here are named by their atoms in the clean cell. So a guest or vacancy in such an atom's place is really on the other sublattice, and its binding includes that antisite's removal, while the other element in its place restores the crystal's order.", "r²SCAN": -0.88, "PBEsol": -0.87, "RPBE": -0.87}, {"member": "coincidence interface of C54 TiSi2(001) with Ta-terminated WC-type TaN(0001)", "note": "For F as an interstitial, at the interface: its lowest form also has Si and Ti of the clean cell over 0.7 Å from any site, as when the guest pushes an atom aside or takes its place, or the other material flexes. Its routes don't pass that form, so its barriers assume equilibrium between the forms, and leaving it may take more. For F as an interstitial, at the interface: in r²SCAN, the cell without the defect is magnetic, which may be an artefact. For F as an interstitial, at the interface: the final single point at its highest point along [110] is magnetic, which lowers it by 0.05 eV in r²SCAN, and it wasn't relaxed in that state. For F as an interstitial, in the perfect crystal: its lowest form also has Si of the clean cell over 0.7 Å from any site, as when the guest pushes an atom aside or takes its place.", "r²SCAN": -0.74, "PBEsol": -0.64, "RPBE": -0.71}, {"member": "coincidence interface of C54 TiSi2(001) with Ti-terminated TiN(111)", "note": "For F as an interstitial, at the interface: in this narrow cell it can travel through its periodic image, by a closed row of displaced atoms or by leaving a part of itself behind, which is no lone defect's route. Such forms, and the hops whose proposed paths do so, were set aside. For F as an interstitial, at the interface: its lowest form also has Si of the clean cell over 0.7 Å from any site, as when the guest pushes an atom aside or takes its place, or the other material flexes. The relaxed hops of its routes don't pass that form, so its barriers assume equilibrium between the forms, and leaving it may take more. For F as an interstitial, at the interface: in r²SCAN and RPBE, the cell without the defect is magnetic, which may be an artefact. For F as an interstitial, at the interface: the final single point at its lowest form is magnetic, which lowers it by 0.22 eV in r²SCAN, and it wasn't relaxed in that state. For F as an interstitial, at the interface: the final single point at its highest point along [110] is magnetic, which lowers it by 0.16 eV in r²SCAN, and it wasn't relaxed in that state. For F as an interstitial, in the perfect crystal: its lowest form also has Si of the clean cell over 0.7 Å from any site, as when the guest pushes an atom aside or takes its place.", "r²SCAN": -1.21, "PBEsol": -1.05, "RPBE": -1.17}], "agreement": {"margin": 0.05, "all methods": {"on_each_member's_sign": {"agree": 4, "disagree": 0}, "on_each_pair's_order": {"agree": 6, "disagree": 0}}, "PBEsol against r²SCAN": {"on_each_member's_sign": {"agree": 4, "disagree": 0}, "on_each_pair's_order": {"agree": 6, "disagree": 0}, "mean_difference": 0.065, "mean_absolute_difference_as_percent_of_the_mean_size": 5.4, "mean_absolute_difference_in_changes_between_members_as_percent_of_their_mean_size": 11.4}, "RPBE against r²SCAN": {"on_each_member's_sign": {"agree": 4, "disagree": 0}, "on_each_pair's_order": {"agree": 6, "disagree": 0}, "mean_difference": 0.05, "mean_absolute_difference_as_percent_of_the_mean_size": 3.8, "mean_absolute_difference_in_changes_between_members_as_percent_of_their_mean_size": 6.4}}}]}